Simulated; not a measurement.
{"material": "I-42d CuInTe₂(001) on Fm-3m MgSe(100)", "family": "junctions of semiconductors and insulators", "design": {"substrate": "MgSe", "film": "CuInTe2", "fit": 1}, "method": "One abrupt interface between two stoichiometric slabs in vacuum, at 0 K, with the film strained to the substrate. Indices are on the axes of each space group's standard setting. Each crystal was relaxed beforehand in r²SCAN+rVV10 in VASP. The learned potential PET-MAD ranked its faces and endings, and with D3 chose the arrangement, and but for magnetic metals and some other magnets set the film's thinning and inner displacements and each slab's far face, which DFT holds as they are. r²SCAN+rVV10 in our DFT code (PAW, 480 eV, dipole correction) relaxed up to 6 Å on each side of the interface, and the same atoms of each slab alone, for up to three pairs of endings. The values are those of the pair with the highest work of separation less the cost of its two cuts, which is the potential's less what the bare slabs gain in DFT. Band edges are those of the unstrained bulk crystals in HSE06, plus any spin–orbit shift from r²SCAN in VASP, lined up by the atoms' potentials in each slab's middle, and followed to the interface along any field there.", "check_against_measurements": {"summary": "The valence offsets were compared with published measurements on 103 pairs, whatever face was measured, and the conduction offsets on 40, many of them derived from measured gaps. They were 0.91 and 0.93 eV off (root mean square). Half of the valence offsets were within 0.38 eV, but 19 missed by over 1 eV, and the worst by 3.9 eV. Sorted afterwards, those with a face that is said to be made neutral by a partly filled plane, or with a warning of a field, did no better than predicting no change, and those with a gap of over 6 eV were about 1.2 eV off. The work and the dipole are unchecked. About a fifth of the library was added after this comparison: most of its magnets, ordered alloys and semimetals, every crystal of over 24 atoms, and those with Pr, Nd or a noble gas.", "properties": {"valence offset": {"bar": "missed, with a mean error in a change of 0.92 eV, against a bar of 0.35 and 1.76 for predicting no change", "least_change_taken_as_resolved": "0.95 eV"}, "conduction offset": {"bar": "missed, with a mean error in a change of 0.70 eV, against a bar of 0.35 and 1.42 for predicting no change", "least_change_taken_as_resolved": "0.95 eV"}}}, "known_limit": "Our DFT code often warns that a k-mesh, which is shifted off Γ, lacks the crystal's symmetry. For 107 bulk crystals with that warning, the HSE06 gaps were within 0.1 eV of VASP's. Its effect on the slabs is untested.", "warnings": ["Nothing tests how far the two crystals would react in time, or whether this interface could be grown. Other faces, endings or oxygen contents can give very different values."], "caution": "Some of these results are doubtful; see the notes after them.", "substrate": {"formula": "MgSe", "space_group": "Fm-3m", "lattice_lengths_A": [5.451, 5.451, 5.451], "face": "(100)", "cells_in_the_ending": 1, "outer_planes_before_relaxing": "MgSe, MgSe at 2.7 Å", "on_the_relaxed_bare_face": "each element's outermost atom lies at a depth of 0.0 Å for Se and 0.2 Å for Mg", "hse06_gap_eV": 2.54, "r2scan_rvv10_gap_without_spin_orbit_coupling_eV": 2.47, "spin_orbit_coupling_included": true, "bare_ionisation_energy_eV": 5.5, "bare_electron_affinity_eV": 2.96}, "film": {"formula": "CuInTe2", "space_group": "I-42d", "lattice_lengths_A": [6.209, 6.209, 12.407], "face": "(001)", "cells_in_the_ending": 1, "outer_planes_before_relaxing": "Te, CuIn at 1.6 Å (the cut goes through a plane of Te₂, and leaves it partly filled, with Te)", "on_the_relaxed_bare_face": "each element's outermost atom lies at a depth of 0.0 Å for Te, 2.1 Å for Cu and 2.1 Å for In", "note": "The lattice lengths are the unstrained crystal's, and the bare levels the strained film's.", "hse06_gap_eV": 0.83, "r2scan_rvv10_gap_without_spin_orbit_coupling_eV": 0.46, "spin_orbit_coupling_included": true, "bare_ionisation_energy_eV": 5.64, "bare_electron_affinity_eV": 4.81}, "fit": "2 cells of CuInTe₂(001) on 5 of MgSe(100), with [110] along [01-3], in 74.3 Å² and 134 atoms; the film is strained by −1.8% and −1.8% in the plane and +2.5% along its normal", "values": {"valence_offset_eV": 0.19, "conduction_offset_eV": -1.51, "work_of_separation_J_per_m2": 0.28, "shortest_distance_across_A": 2.98, "interface_dipole_eV": 0.34, "alignment": "straddling (type I), with the lower conduction edge in CuInTe₂ and the higher valence edge in CuInTe₂"}, "standard_errors": {}, "definitions": {"valence_offset_eV": "The film's valence edge less the substrate's.", "conduction_offset_eV": "The film's conduction edge less the substrate's.", "work_of_separation_J_per_m2": "The energy to part the interface into two relaxed slabs, with the film still strained.", "shortest_distance_across_A": "The shortest distance between an atom of the substrate and one of the film.", "interface_dipole_eV": "How far joining raises the film's levels against the substrate's, from where a common vacuum level puts them."}, "search": ["the learned potential PET-MAD, with D3's dispersion, relaxed 32 placings, and has a work of separation of 0.29 J/m² for this one", "MgSe ends, before relaxing and in one cell of its face, in MgSe, MgSe at 2.7 Å", "CuInTe₂ ends, before relaxing and in one cell of its face, in Te, CuIn at 1.6 Å (the cut goes through a plane of Te₂, and leaves it partly filled, with Te)"], "other_endings": [], "bonding": "shortest distance across 2.98 Å (Te–Mg, the film's atom first); contacts within 1.17 times their covalent radii and 0.7 Å of both atoms' shortest: Te–Mg 2.7 per nm² at 2.98–3.00 Å", "structure": {"cell_A": [[3.854, 7.709, 0.0], [-7.709, 3.854, 0.0], [0.0, 0.0, 60.48]], "symbols": "Mg Se Mg Se Mg Se Mg Se Mg Se Mg Se Mg Se Mg Se Mg Se Mg Se Mg Se Mg Se Mg Se Mg Se Mg Se Mg Se Mg Se Mg Se Mg Se Mg Se Mg Se Mg Se Mg Se Mg Se Mg Se Mg Se Mg Se Mg Se Mg Se Mg Se Mg Se Mg Se Mg Se Mg Se Mg Se Te Cu In Te Te Cu In Te Te Cu In Te Te Cu In Te Te Cu In Te Te Cu In Te Te Cu In Te Te Cu In Te Te Cu In Te Te Cu In Te Te Cu In Te Te Cu In Te Te Cu In Te Te Cu In Te Te Cu In Te Te Cu In Te", "substrate_atoms": 70, "positions_from_the_learned_potential_A": [[-3.85, 7.71, 8.03], [-1.92, 5.77, 7.82], [-1.93, 5.78, 10.56], [-3.86, 7.71, 10.66], [-3.85, 7.71, 13.35], [-1.93, 5.78, 13.35], [-1.93, 5.78, 16.08], [-3.85, 7.71, 16.08], [-3.85, 7.71, 18.8], [-1.93, 5.78, 18.8], [-1.93, 5.8, 21.57], [-3.85, 7.7, 21.48], [-3.88, 3.85, 24.26], [-1.92, 5.78, 24.25], [-3.85, 11.56, 8.03], [-1.92, 9.63, 7.82], [-1.93, 9.64, 10.56], [3.85, 7.71, 10.66], [-3.85, 11.56, 13.35], [-1.93, 9.64, 13.35], [-1.93, 9.64, 16.08], [-3.85, 11.56, 16.08], [-3.85, 11.56, 18.8], [-1.93, 9.64, 18.8], [-1.92, 9.64, 21.6], [-0.0, 0.01, 21.47], [-3.87, 7.74, 24.15], [-1.97, 9.65, 24.28], [0.01, 3.85, 8.03], [-5.78, 5.77, 7.82], [-5.78, 5.78, 10.56], [-0.0, 3.85, 10.66], [0.0, 3.85, 13.35], [-5.78, 5.78, 13.35], [-5.78, 5.78, 16.08], [0.0, 3.85, 16.08], [0.0, 3.85, 18.8], [-5.78, 5.78, 18.8], [-5.77, 5.79, 21.59], [-0.0, 3.86, 21.47], [-0.0, 0.01, 24.1], [-5.82, 5.83, 24.29], [0.01, 7.71, 8.03], [1.93, 5.77, 7.82], [1.93, 5.78, 10.56], [-0.0, 7.71, 10.66], [0.0, 7.71, 13.35], [1.93, 5.78, 13.35], [1.93, 5.78, 16.08], [0.0, 7.71, 16.08], [0.0, 7.71, 18.8], [1.93, 5.78, 18.8], [1.93, 5.79, 21.6], [0.01, 7.72, 21.53], [0.0, 3.87, 24.09], [1.95, 5.76, 24.28], [-3.85, 3.85, 8.03], [-1.92, 1.92, 7.82], [-1.93, 1.93, 10.56], [-3.86, 3.85, 10.66], [-3.85, 3.85, 13.35], [-1.93, 1.93, 13.35], [-1.93, 1.93, 16.08], [-3.85, 3.85, 16.08], [-3.85, 3.85, 18.8], [-1.93, 1.93, 18.8], [-1.94, 1.94, 21.62], [-3.86, 3.85, 21.53], [0.03, 7.71, 24.27], [-1.88, 1.93, 24.35], [-1.48, 3.37, 52.66], [-2.06, 8.79, 50.62], [-2.77, 4.25, 50.53], [-4.35, 2.4, 49.11], [-0.57, 0.89, 49.15], [-2.43, 1.65, 47.54], [-6.29, 3.63, 47.51], [0.67, 7.51, 45.93], [-1.66, 3.53, 45.93], [-3.38, 4.56, 44.34], [-1.46, 8.42, 44.34], [-0.43, 0.51, 42.75], [-4.41, 2.84, 42.75], [-6.28, 3.59, 41.16], [-2.42, 1.67, 41.16], [-1.26, 3.66, 39.57], [0.27, 7.38, 39.57], [-1.46, 8.42, 37.98], [-3.38, 4.56, 37.98], [-4.28, 2.43, 36.39], [-0.56, 0.91, 36.39], [-2.42, 1.67, 34.8], [-6.28, 3.6, 34.8], [0.67, 7.51, 33.21], [-1.66, 3.53, 33.21], [-3.42, 4.5, 31.69], [-1.58, 8.14, 31.7], [-0.55, 0.75, 29.77], [-4.65, 2.72, 30.41], [-6.0, 4.08, 28.69], [-2.87, 1.93, 28.37], [-0.11, 7.41, 27.16], [-3.41, 9.15, 52.66], [-0.14, 3.0, 50.62], [3.01, 6.18, 50.53], [1.44, 4.33, 49.11], [-2.5, 6.68, 49.15], [-4.36, 7.43, 47.54], [-0.51, 5.56, 47.51], [-5.11, 5.58, 45.93], [-3.59, 9.31, 45.93], [2.4, 6.49, 44.34], [0.47, 2.64, 44.34], [-2.36, 6.29, 42.75], [1.37, 4.77, 42.75], [-0.5, 5.52, 41.16], [-4.35, 7.45, 41.16], [-3.18, 9.44, 39.57], [-5.52, 5.46, 39.57], [0.47, 2.64, 37.98], [2.4, 6.49, 37.98], [1.5, 4.36, 36.39], [-2.49, 6.69, 36.39], [-4.35, 7.45, 34.8], [-0.5, 5.52, 34.8], [-5.11, 5.58, 33.21], [-3.59, 9.31, 33.21], [2.39, 6.53, 31.45], [0.52, 2.77, 31.49], [-2.34, 6.09, 30.06], [1.95, 4.53, 29.88], [0.01, 5.84, 29.12], [-3.23, 7.22, 27.36], [-4.01, 4.24, 27.11]], "relaxed_positions_A": [[-3.85, 7.71, 8.03], [-1.92, 5.77, 7.82], [-1.93, 5.78, 10.56], [-3.86, 7.71, 10.66], [-3.85, 7.71, 13.35], [-1.93, 5.78, 13.35], [-1.93, 5.78, 16.08], [-3.85, 7.71, 16.08], [-3.85, 7.71, 18.8], [-1.93, 5.78, 18.8], [-1.94, 5.8, 21.56], [-3.87, 7.73, 21.47], [-3.9, 3.88, 24.2], [-1.97, 5.8, 24.26], [-3.85, 11.56, 8.03], [-1.92, 9.63, 7.82], [-1.93, 9.64, 10.56], [3.85, 7.71, 10.66], [-3.85, 11.56, 13.35], [-1.93, 9.64, 13.35], [-1.93, 9.64, 16.08], [-3.85, 11.56, 16.08], [-3.85, 11.56, 18.8], [-1.93, 9.64, 18.8], [-1.94, 9.66, 21.59], [-0.02, 0.02, 21.5], [-3.88, 7.74, 24.05], [-1.99, 9.67, 24.33], [0.01, 3.85, 8.03], [-5.78, 5.77, 7.82], [-5.78, 5.78, 10.56], [-0.0, 3.85, 10.66], [0.0, 3.85, 13.35], [-5.78, 5.78, 13.35], [-5.78, 5.78, 16.08], [0.0, 3.85, 16.08], [0.0, 3.85, 18.8], [-5.78, 5.78, 18.8], [-5.8, 5.8, 21.58], [-0.02, 3.87, 21.49], [-0.02, 0.03, 24.12], [-5.84, 5.86, 24.31], [0.01, 7.71, 8.03], [1.93, 5.77, 7.82], [1.93, 5.78, 10.56], [-0.0, 7.71, 10.66], [0.0, 7.71, 13.35], [1.93, 5.78, 13.35], [1.93, 5.78, 16.08], [0.0, 7.71, 16.08], [0.0, 7.71, 18.8], [1.93, 5.78, 18.8], [1.91, 5.81, 21.6], [-0.0, 7.73, 21.54], [-0.03, 3.9, 24.11], [1.93, 5.78, 24.37], [-3.85, 3.85, 8.03], [-1.92, 1.92, 7.82], [-1.93, 1.93, 10.56], [-3.86, 3.85, 10.66], [-3.85, 3.85, 13.35], [-1.93, 1.93, 13.35], [-1.93, 1.93, 16.08], [-3.85, 3.85, 16.08], [-3.85, 3.85, 18.8], [-1.93, 1.93, 18.8], [-1.95, 1.95, 21.61], [-3.87, 3.86, 21.53], [-0.02, 7.73, 24.2], [-1.92, 1.95, 24.41], [-1.33, 3.22, 52.75], [-1.91, 8.64, 50.7], [-2.62, 4.11, 50.61], [-4.19, 2.26, 49.2], [-0.42, 0.75, 49.24], [-2.28, 1.5, 47.63], [-6.14, 3.49, 47.59], [0.82, 7.37, 46.02], [-1.51, 3.38, 46.02], [-3.23, 4.42, 44.43], [-1.3, 8.27, 44.43], [-0.28, 0.36, 42.84], [-4.26, 2.69, 42.84], [-6.13, 3.45, 41.25], [-2.27, 1.52, 41.25], [-1.1, 3.51, 39.66], [0.42, 7.24, 39.66], [-1.3, 8.27, 38.07], [-3.23, 4.42, 38.07], [-4.13, 2.29, 36.48], [-0.41, 0.76, 36.48], [-2.27, 1.52, 34.89], [-6.13, 3.45, 34.89], [0.82, 7.37, 33.3], [-1.51, 3.38, 33.3], [-3.32, 4.26, 31.82], [-1.38, 8.09, 31.83], [-0.53, 0.66, 29.81], [-4.61, 2.62, 30.41], [-5.99, 4.04, 28.78], [-2.83, 1.96, 28.34], [-0.36, 7.46, 27.17], [-3.26, 9.01, 52.75], [0.02, 2.86, 50.7], [3.16, 6.03, 50.61], [1.59, 4.19, 49.2], [-2.34, 6.53, 49.24], [-4.21, 7.28, 47.63], [-0.36, 5.41, 47.59], [-4.96, 5.44, 46.02], [-3.44, 9.17, 46.02], [2.55, 6.34, 44.43], [0.62, 2.49, 44.43], [-2.2, 6.14, 42.84], [1.52, 4.62, 42.84], [-0.34, 5.38, 41.25], [-4.2, 7.3, 41.25], [-3.03, 9.29, 39.66], [-5.36, 5.31, 39.66], [0.62, 2.49, 38.07], [2.55, 6.35, 38.07], [1.65, 4.22, 36.48], [-2.33, 6.55, 36.48], [-4.2, 7.3, 34.89], [-0.34, 5.38, 34.89], [-4.96, 5.44, 33.3], [-3.44, 9.17, 33.3], [2.57, 6.4, 31.51], [0.69, 2.61, 31.54], [-1.99, 5.82, 30.38], [2.07, 4.46, 29.82], [0.16, 5.83, 29.0], [-3.19, 6.96, 28.11], [-4.11, 4.35, 27.13]], "largest_force_eV_per_A": 0.045}, "notes_on_the_results": {"warnings": ["CuInTe₂'s bare levels, and so the dipole, are those of its partly filled plane, and may be far from a real surface's. So may the line-up, where the crystals hardly bond.", "The joined cell has rearranged, moving an atom of Te in CuInTe₂ by 1.6 Å, and another search could end elsewhere."]}, "run_times": ["structure search with the learned potential PET-MAD and D3 (134 atoms): 214 s on 16 vCPUs (AMD EPYC).", "r²SCAN+rVV10 potentials and edges of a bulk crystal in our DFT code, 2 runs (2 to 8 atoms): 5 to 7 s each on 16 vCPUs (AMD EPYC).", "HSE06 band edges of a bulk crystal in our DFT code, 2 runs (2 to 8 atoms): 6 to 14 s each on 16 vCPUs (AMD EPYC).", "r²SCAN+rVV10 relaxation of a slab in our DFT code, 3 runs (64 to 134 atoms): 56 to 1,072 s each on 16 vCPUs (AMD EPYC, Intel Xeon).", "r²SCAN+rVV10 single point of a slab in our DFT code, 3 runs (64 to 134 atoms): 94 to 466 s each on 16 vCPUs (AMD EPYC, Intel Xeon)."]}